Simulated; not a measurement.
{"what": "One Ar atom of 50 eV hits bare TiN(100), along the normal, as an ion from a plasma would", "aimed_at": "a point 0.1 Å from the highest Ti atom", "series": "Other records change one of the energy, the projectile, the angle, the aim and the surface.", "method": "Born–Oppenheimer dynamics on r²SCAN forces from plane-wave PAW DFT in VASP, at a cutoff of 400 eV, with the PAW files Ti_sv_GW, N_GW_new and Ar_GW, the Γ point, Gaussian smearing of 0.2 eV and no dipole correction. Our script moved the atoms by velocity Verlet, with a varying time step. The slab was relaxed in r²SCAN, to forces of 0.03 eV/Å, and starts at rest, with no thermal or zero-point motion. The Ar arrives as a neutral atom with 50 eV far from the surface, and stands for an ion that has been neutralised on its way in. The atoms at the slab's back are on weak springs, with friction and a mass of at least 16 daltons, so that they take up the shock as a deep solid would. Atoms over 5.3 Å to the side of the first contact have a weaker friction, which takes up what would have spread sideways, unless the projectile has touched them or they're off their sites. Spin-polarised states are tried as atoms come loose, but only for H and for those with two or more unpaired electrons when free, and not always for fast ones, which can be taken out from 1 Å beyond a bond's length. If a trial's state is lower, and the atom or group that gains the moment is loose, that gets the difference back as motion, having been pulled back by too high a state. Otherwise the difference is lost. Whatever comes clear of the slab is taken out of the cell, and its energy is corrected for the rest of its way by calculating it and the slab apart. The run ends 60 fs after the last atom had 1 eV or was on its way out, or at a limit of time or steps. It goes on for up to 510 fs after the hardest collision while a halogen, or a projectile heavier than He, is driven in and most of the energy is potential, since it may then rebound. If a bond has changed, an atom other than H is over 2 Å from its place, or the slab has gained or lost an atom, it's then relaxed with its back held, which is a sudden quench.", "surface": "The slab was cut from the bulk crystal, with 4 atomic layers. The lowest 2 are held at the bulk's places. For this impact it was repeated sideways, to 2.5 times the area and thickened by 2.1 Å of its crystal. The cell is Ti₁₀₀N₁₀₀, over 178 Å², and 8.5 Å thick. Here only 40 atoms count as its back, and the rest are free.", "known_errors": "This is one trajectory, and no yield or mean. The first collision changes smoothly with the aim and the energy, but what leaves and what damage stays can change wholly with a shift of a few tenths of an Å, as a real surface's vibrations would bring. The surface is undamaged, where one under a plasma is soon disordered. The electrons stay in their ground state, so an ion's neutralisation energy and any heating of the electrons are left out. The usual cells' sizes and frictions were tested with the learned potential NEP89 and a ZBL repulsion, on 780 impacts of Ar at 25 to 75 eV on 13 surfaces, against cells of about 800 to 1,500 atoms, which for the amorphous ones were wider but no deeper. The projectile's fate was the same in 97%, and the energy that it kept differed by a mean 0.4% of the impact's. Where either cell lost an atom off its top, both lost as many in about 70%. The counts of broken bonds differed by 28% of their mean. This sort of impact hasn't been checked against measurements.", "depths": "Depths count down from the host's top, which is the highest atom of its own elements in the slab at rest, outside any loose molecule, and are negative above that. Bonds are judged by distance.", "first_atoms_near_the_line_of_flight_in_r²SCAN": [{"atom": "Ti", "depth_Å": 0.18, "off_the_line_by_Å": 0.1, "bonded_to": "5 N", "its_shortest_bond_Å": 1.99, "Bader_charge_e": 1.83}, {"atom": "N", "depth_Å": 2.16, "off_the_line_by_Å": 0.1, "bonded_to": "6 Ti", "its_shortest_bond_Å": 1.99, "Bader_charge_e": -1.83}, {"atom": "Ti", "depth_Å": 4.26, "off_the_line_by_Å": 0.1, "bonded_to": "6 N", "its_shortest_bond_Å": 2.1, "Bader_charge_e": 1.81}, {"atom": "N", "depth_Å": 6.42, "off_the_line_by_Å": 0.1, "bonded_to": "6 Ti", "its_shortest_bond_Å": 2.03, "Bader_charge_e": -1.8}], "the_trajectory_in_r²SCAN": {"fs": 370, "steps": 188, "the_projectile's_greatest_depth_Å": -0.91, "its_closest_approaches_Å": {"N": 2.24, "Ti": 1.33}, "what_came_clear": [{"what": "Ar", "through": "the top", "clear_after_fs": 106, "kinetic_energy_far_away_eV": 4.04, "degrees_from_the_normal": 11, "turned_by_degrees": 169, "cost_of_the_rest_of_its_way_when_taken_out_eV": 0.02}], "greatest_kinetic_energy_of_one_of_the_slab's_atoms_eV": {"Ti": {"in_the_trajectory": 31.9, "from_a_head-on_collision_of_two_free_atoms": 49.59}, "N": {"in_the_trajectory": 9.47, "from_a_head-on_collision_of_two_free_atoms": 38.44}}, "where_the_energy_is_at_the_end_eV": {"the_motion_of_all_that_left": 4.04, "the_motion_of_all_that_stayed": 8.44, "potential_energy": 20.21, "taken_up_by_friction": 17.04, "lost_by_the_total's_error": 0.28}, "some_steps": {"columns": ["fs", "the projectile's depth, Å", "its kinetic energy, eV", "its nearest atom, Å", "the slab's kinetic energy, eV", "the potential energy, eV"], "rows": [[0.8, -4.07, 50.03, "Ti 4.25", 0.0, -0.03], [5.0, -3.42, 50.02, "Ti 3.60", 0.0, -0.05], [9.2, -2.77, 49.99, "Ti 2.95", 0.0, -0.02], [13.4, -2.12, 49.27, "Ti 2.30", 0.0, 0.69], [17.7, -1.48, 40.61, "Ti 1.67", 0.25, 9.0], [21.9, -1.01, 9.57, "Ti 1.33", 10.3, 30.38], [30.2, -0.99, 1.97, "Ti 2.17", 31.37, 16.65], [46.9, -1.61, 3.61, "N 2.87", 23.78, 22.65], [61.9, -2.24, 3.97, "N 3.06", 13.98, 30.84], [75.8, -2.84, 4.08, "N 3.31", 12.49, 29.6], [90.8, -3.5, 4.07, "N 3.95", 10.93, 30.15], [106.1, -4.16, 4.05, "N 4.64", 12.71, 27.65], [147.0, null, null, null, 10.12, 28.04], [353.0, null, null, null, 8.74, 20.52]]}}, "the_hardest_collision": {"about": "The step with the greatest force on the projectile, before anything had left. Its potential energy counts from the slab at rest and the projectile far away, and is a single point in each method on r²SCAN's structures. ", "fs": 21.9, "depth_Å": -1.01, "nearest_atom": "Ti", "distance_Å": 1.33, "r²SCAN_force_eV_per_Å": 100.7, "the_projectile's_kinetic_energy_eV": 9.57, "potential_energy_eV": {"r²SCAN": 30.38, "r²SCAN+rVV10": 30.18, "PBEsol": 29.17, "RPBE": 30.84}, "the_methods'_spread": "1.67 eV, which is 3% of the impact's energy"}, "afterwards": {"about": "The slab was relaxed in r²SCAN to forces of 0.07 eV/Å, which can leave a few tenths of an eV of strain. The lasting energy is that of this slab, and of each atom or group that was taken out, relaxed and at rest, over the untouched slab's and the free projectile's. The other methods' are single points on r²SCAN's structures. One k-point couples the damage to its periodic images, so each method's value includes +0.10 eV, by which a shifted 2×2 mesh changes r²SCAN's on the same structures.", "lasting_energy_eV (negative is downhill)": {"r²SCAN": 11.82, "r²SCAN+rVV10": 11.99, "PBEsol": 12.02, "RPBE": 11.27}, "methods_on_its_sign": "they agree", "starting_places_with_no_like_atom_within_1_Å": "1 Ti", "the_furthest_moves_of_over_1_Å": ["Ti from -0.09 -0.03 -0.18 to -1.51 -1.41 -3.18"]}, "starting_structure": {"about": "36 atoms at and beneath the first contact, relaxed in r²SCAN. All places are in Cartesian Å, with x and y from the aim, and z from the host's top. The line of flight crosses x = y = 0 at z = -0.18.", "cell": [[12.673, 4.224, 0.0], [-4.224, 12.673, 0.0], [0.0, 0.0, 22.5]], "atoms": ["N 2.02 -0.03 0.00", "N -0.09 2.08 0.00", "N -0.09 -2.15 0.00", "N -2.21 -0.03 0.00", "N 4.13 2.08 0.00", "N 2.02 4.19 0.00", "N 4.13 -2.15 0.00", "N 2.02 -4.26 0.00", "N -2.21 4.19 0.00", "N -4.32 2.08 0.00", "N -2.21 -4.26 0.00", "Ti -0.09 -0.03 -0.18", "Ti 2.02 2.08 -0.18", "Ti 2.02 -2.15 -0.18", "Ti -2.21 2.08 -0.18", "Ti -2.21 -2.15 -0.18", "Ti 4.13 -0.03 -0.18", "Ti -0.09 4.19 -0.18", "Ti -0.09 -4.26 -0.18", "Ti -4.32 -0.03 -0.18", "N -0.09 -0.03 -2.16", "N 2.02 2.08 -2.16", "N 2.02 -2.15 -2.16", "N -2.21 2.08 -2.16", "N -2.21 -2.15 -2.16", "N 4.13 -0.03 -2.16", "N -0.09 4.19 -2.16", "N -0.09 -4.26 -2.16", "Ti 2.02 -0.03 -2.18", "Ti -0.09 2.08 -2.18", "Ti -0.09 -2.15 -2.18", "Ti -2.21 -0.03 -2.18", "Ti -0.09 -0.03 -4.26", "N 2.02 -0.03 -4.28", "N -0.09 2.08 -4.28", "N -0.09 -2.15 -4.28"]}, "run_times": ["r²SCAN relaxation in VASP, 2 runs (200 atoms): 3,911 to 8,617 s each on 32 vCPUs (AMD EPYC).", "single points of a free atom or molecule in VASP, in several spin states (r²SCAN) (1 atoms): 32 s on 16 vCPUs (AMD EPYC).", "a leg of a r²SCAN trajectory in VASP, 7 runs (201 atoms): 4,593 to 12,547 s each on 32 vCPUs (AMD EPYC, Intel Xeon).", "r²SCAN relaxation in VASP, after an impact (200 atoms): 5,010 s on 32 vCPUs (Intel Xeon).", "single points in VASP (r²SCAN, r²SCAN+rVV10, PBEsol, RPBE), 3 runs (200 to 201 atoms): 2,056 to 2,785 s each on 32 vCPUs (AMD EPYC, Intel Xeon).", "single points of a free atom or molecule in VASP, in several spin states (r²SCAN, r²SCAN+rVV10, PBEsol, RPBE) (1 atoms): 54 s on 16 vCPUs (AMD EPYC).", "single point in VASP (r²SCAN), 2 runs (200 atoms): 3,548 to 5,166 s each on 32 vCPUs (AMD EPYC, Intel Xeon).", "r²SCAN single point in VASP, with Bader's charges by critic2 (200 atoms): 1,158 s on 32 vCPUs (AMD EPYC)."]}